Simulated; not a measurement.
{"formula": "Ra3Co(CN)3", "space_group": "P6_3/m", "property": "Bader charges", "method": {"name": "r²SCAN, with Bader's analysis of the density", "program": "our DFT code", "known_error": "In our tests on over 100 crystals, our DFT code's and VASP's mean charges of an element differed by 0.01 e in the median, and by about 0.3 e at most, in perchlorates, where our DFT code's match a calculation with all the electrons."}, "notes": ["A Bader charge is not an oxidation state: in a salt it's usually smaller, and in an alloy it also counts how the atoms share the space.", "Our own script averages the atoms' charges, and gives any maximum of the density on a bond between two like atoms of a non-metal or metalloid to those atoms.", "The values leave out spin–orbit coupling.", "The remaining notes are on the crystal's structure and ground state.", "Nearly all the compounds of Ra from which the hull is built are copies of like elements' compounds, so a missing competing phase is likelier than usual."], "values": {"mean_charges_e": {"Ra": 1.48, "Co": 0.05, "C": 0.2, "N": -1.7}, "mean_basin_volumes_Å3": {"Ra": 32.1, "Co": 20.3, "C": 11.7, "N": 20.5}}, "structure": {"cell": {"a": 9.259, "c": 5.966}, "sites": [["Ra", "6h", 0.3796, 0.0726, 0.25], ["Co", "2c", "1/3", "2/3", 0.25], ["C", "6h", 0.1596, 0.6943, 0.25], ["N", "6h", 0.0378, 0.7155, 0.25]], "relaxed_in": "r²SCAN", "starting_structure": "a guess, made by putting other elements into another crystal's structure, with its cell estimated from like compounds, by learned potentials and a fit to DFT's volumes"}, "ground_state": {"method": "r²SCAN", "program": "our DFT code", "energy_above_hull_meV_per_atom": 0, "magnetic_order": "none"}, "notes_on_the_results": {"notes": ["The basins leave out 4% of the cell, where the density is under 0.001 electrons per bohr³.", "The remaining notes are on the crystal's structure and ground state.", "At its size, the gap in r²SCAN is typically 20 to 40% too narrow, by our tests, and can be under half the real one."]}, "run_times": {"this_property": ["Our DFT code, r²SCAN single point with Bader charges (20 atoms, 112 k-points): 70 s on 4 vCPUs (Intel Xeon)."]}}